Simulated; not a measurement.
{"formula": "Hg3HfSe2F6", "space_group": "P-3m1", "property": "orbital make-up of the electronic states", "method": {"name": "r²SCAN, with Löwdin's projections of the states", "program": "our DFT code", "known_error": "In our tests on 61 crystals, our DFT code and VASP agreed within 0.05 eV on a centre and 1 point on a share nine times in ten, but another choice of orbitals often changes a share by 10 to 60% of itself, and typically moves a centre by 0.1 eV, or by 0.3 for an early metal's d and 0.7 for a metal's p."}, "notes": ["Our DFT code projects the states on free atoms' orbitals, made orthogonal by Löwdin's method, and our own script averages over energy, so counts and shares are approximate.", "A shell's centre is the mean energy of the middle 80% of its filled states, over all its element's atoms, and its marks are the means around their 10% and 90% points. Its count includes its share of the bonds, so a formally empty shell has one too.", "What a shell has below the lowest energy that is counted, as in the 2s bands of N, O and F, is left out, so its count can be short.", "Energies are from the valence-band top, and states are counted down to −12 eV, or −17 for Hg 5d. A shell may have gaps between its marks, so its centre is a mean and needn't be a level. Weight in a distant band can pull a mark far out, and the centre too.", "The shares of the highest filled and the lowest empty state are means over any states that are degenerate with them. Those within 0.3 eV can differ, since a flatter band nearby can outweigh that state.", "These states are calculated without spin–orbit coupling, which would split Hf 5d, Hg 5d and Se 4p.", "The remaining notes are on the crystal's structure and ground state.", "The gap of a halide in r²SCAN is typically 25 to 35% too narrow, by our tests."], "caution": "Some of these results are doubtful; see the notes after them.", "structure": {"cell": {"a": 7.302, "c": 5.025}, "sites": [["Hg", "3e", 0.5, 0, 0], ["Hf", "1b", 0, 0, 0.5], ["Se", "2d", "1/3", "2/3", 0.2685], ["F", "6i", 0.1313, 0.8687, 0.7248]], "relaxed_in": "r²SCAN", "starting_structure": "a guess, made by putting other elements into another crystal's structure, and relaxing or resizing it with learned potentials"}, "values": {"filled_shells": {"Hg 5d": {"electrons_per_atom": 9.9, "centre_eV": -4.66, "lower_mark_eV": -5.5, "upper_mark_eV": -3.3}, "Hf 5d": {"electrons_per_atom": 1.4, "centre_eV": -3.31, "lower_mark_eV": -4.4, "upper_mark_eV": -2.3}, "Se 4p": {"electrons_per_atom": 4.6, "centre_eV": -1.13, "lower_mark_eV": -5.1, "upper_mark_eV": -0.2}, "F 2p": {"electrons_per_atom": 5.6, "centre_eV": -2.41, "lower_mark_eV": -4.0, "upper_mark_eV": -1.3}}, "shares_within_0.3_eV_of_the_valence_band_top_percent": {"Se 4p": 76, "F 2p": 9, "Hg 5d": 7, "the rest": 8}, "shares_within_0.3_eV_of_the_conduction_band_bottom_percent": {"Se 4p": 38, "Hg 5d": 6, "F 2p": 1, "the rest": 54}, "shares_of_the_highest_filled_state_percent": {"Se 4p": 77, "Hg 5d": 8, "F 2p": 7, "the rest": 7}, "shares_of_the_lowest_empty_state_percent": {"Se 4p": 39, "Hg 5d": 7, "the rest": 54}}, "ground_state": {"method": "r²SCAN", "program": "our DFT code", "energy_above_hull_meV_per_atom": 0, "magnetic_order": "none"}, "notes_on_the_results": {"notes": ["The rest of the states lies in shells that aren't named, such as most elements' outer s, or in no orbital, as between the atoms. At the conduction-band bottom it is so large that the named shells are a poor description. Most metals' empty p shells aren't projected on, so their neighbours' counts and shares take in part of that weight."]}, "run_times": {"this_property": ["Our DFT code, r²SCAN single point with density of states (12 atoms, 80 k-points, 891-point k-mesh for the density of states): 17 s on 16 vCPUs (Intel Xeon)."]}}